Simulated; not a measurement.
{"formula": "Ra(OH)Br", "space_group": "Pnma", "property": "orbital make-up of the electronic states", "method": {"name": "r²SCAN, with Löwdin's projections of the states", "program": "our DFT code", "known_error": "In our tests on 61 crystals, our DFT code and VASP agreed within 0.05 eV on a centre and 1 point on a share nine times in ten, but another choice of orbitals often changes a share by 10 to 60% of itself, and typically moves a centre by 0.1 eV, or by 0.3 for an early metal's d and 0.7 for a metal's p."}, "notes": ["Our DFT code projects the states on free atoms' orbitals, made orthogonal by Löwdin's method, and our own script averages over energy, so counts and shares are approximate.", "A shell's centre is the mean energy of the middle 80% of its filled states, over all its element's atoms, and its marks are the means around their 10% and 90% points. Its count includes its share of the bonds, so a formally empty shell has one too.", "What a shell has below the lowest energy that is counted, as in the 2s bands of N, O and F, is left out, so its count can be short.", "Energies are from the valence-band top, and states are counted down to −12 eV. A shell may have gaps between its marks, so its centre is a mean and needn't be a level. Weight in a distant band can pull a mark far out, and the centre too.", "The shares of the highest filled and the lowest empty state are means over any states that are degenerate with them. Those within 0.3 eV can differ, since a flatter band nearby can outweigh that state.", "The empty d shell of Ra is projected on for the shares, and not for the counts.", "The d shell of Ra is wide enough to take in part of the neighbours' states, so its weight in the filled states can be too high.", "These states are calculated without spin–orbit coupling, which would split Br 4p.", "The remaining notes are on the crystal's structure and ground state.", "Nearly all the compounds of Ra from which the hull is built are copies of like elements' compounds, so a missing competing phase is likelier than usual.", "The gap in r²SCAN is typically 20 to 30% too narrow, by our tests.", "With spin–orbit coupling a gap in r²SCAN is usually too narrow, so it needn't be nearer the real one than the gap without."], "caution": "Some of these results are doubtful; see the notes after them.", "structure": {"cell": {"a": 7.789, "b": 4.531, "c": 10.677}, "sites": [["Ra", "4c", 0.1985, 0.25, 0.0946], ["O", "4c", 0.3616, 0.25, 0.4611], ["H", "4c", 0.2647, 0.25, 0.405], ["Br", "4c", 0.4631, 0.25, 0.8243]], "relaxed_in": "r²SCAN", "starting_structure": "a guess, made by putting other elements into another crystal's structure, with its cell estimated from like compounds, by learned potentials and a fit to DFT's volumes"}, "values": {"filled_shells": {"O 2p": {"electrons_per_atom": 5.3, "centre_eV": -1.52, "lower_mark_eV": -4.8, "upper_mark_eV": -0.2}, "H 1s": {"electrons_per_atom": 0.3, "centre_eV": -4.23, "lower_mark_eV": -5.4, "upper_mark_eV": -4.1}, "Br 4p": {"electrons_per_atom": 5.8, "centre_eV": -1.02, "lower_mark_eV": -1.6, "upper_mark_eV": -0.4}}, "shares_within_0.3_eV_of_the_valence_band_top_percent": {"O 2p": 66, "Br 4p": 27, "Ra 6d": 2, "the rest": 5}, "shares_within_0.3_eV_of_the_conduction_band_bottom_percent": {"Ra 6d": 5, "H 1s": 5, "O 2p": 3, "Br 4p": 2, "the rest": 86}, "shares_of_the_highest_filled_state_percent": {"O 2p": 58, "Br 4p": 37, "Ra 6d": 1, "the rest": 4}, "shares_of_the_lowest_empty_state_percent": {"H 1s": 4, "Ra 6d": 4, "O 2p": 2, "the rest": 90}}, "ground_state": {"method": "r²SCAN", "program": "our DFT code", "energy_above_hull_meV_per_atom": 0, "magnetic_order": "none"}, "notes_on_the_results": {"notes": ["The rest of the states lies in shells that aren't named, such as most elements' outer s, or in no orbital, as between the atoms. At the conduction-band bottom it is so large that the named shells are a poor description. Most metals' empty p shells aren't projected on, so their neighbours' counts and shares take in part of that weight."]}, "run_times": {"this_property": ["Our DFT code, r²SCAN single point with density of states, 2 runs (16 atoms, 72 k-points, 504-point k-mesh for the density of states): 36 to 48 s each on 16 vCPUs (Intel Xeon).", "Of these, the runs added for the analysis of the shells (methods run: r²SCAN) used 9.6 vCPU-minutes.", "Of these, the runs added for the analysis of the band edges (methods run: r²SCAN) used 13 vCPU-minutes.", "A calculation may also rest on runs that weren't added for it."]}}